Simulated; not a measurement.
{"material": "amorphous As₂₅Si₁₆Ga₁₂Te₃₃.₈Se₁₃.₂", "family": "chalcogenide glasses", "design": {"Ge": 0, "As": 25, "Sb": 0, "Si": 16, "Ga": 12, "chalcogens": {"Te": 72, "Se": 28}}, "nominal_atomic_percent": {"As": 25, "Si": 16, "Ga": 12, "Te": 33.84, "Se": 13.16}, "method": "One small cell of this glass, which a learned potential quenched from the melt. r²SCAN-D3 in the DFT code relaxed the atoms without spin, in a cell whose volume the potential had set, and HSE06 was run on the result. A gap lies between a cell's highest filled and lowest empty levels at Γ. The gap without tail states leaves about four orbitals per hundred atoms out of each band. The formation energy is from the elements' crystals, with no correction. The quench is many orders of magnitude faster than any real melt's, and the glass has no hydrogen or pores, so a deposited film may be denser or lighter. This composition may crystallise or unmix when it is really melted. In tests r²SCAN-D3 lowered the potential's resting cells by 20 to 75 meV/atom, so the potential's structures are approximate.", "check_against_measurements": "None of these values has been checked against measurements.", "atoms_in_the_cell": {"As": 21, "Ga": 9, "Se": 11, "Si": 13, "Te": 28}, "shows_crystalline_order": false, "formation_energy_ev_per_atom": -0.106, "r2scan_gap_ev": 0.782, "r2scan_gap_without_tail_states_ev": 1.381, "hse06_gap_ev": 1.17, "hse06_gap_without_tail_states_ev": 1.802, "relaxation": {"converged": true, "steps": 12, "energy_change_ev": -2.074, "largest_force_left_ev_per_angstrom": 0.045}, "structure_from_the_learned_potential": {"cubic_cell_side_angstrom": 13.685, "positions_angstrom": {"As": [[9.672, 11.579, 0.029], [11.952, 4.289, 3.675], [5.848, 7.79, 6.609], [10.062, 7.939, 2.964], [1.094, 13.663, 3.789], [7.663, 5.486, 3.694], [8.242, 8.563, 6.902], [11.26, 9.737, 11.785], [2.815, 10.867, 12.688], [5.477, 7.473, 12.803], [7.032, 5.627, 6.153], [10.385, 2.416, 10.945], [1.872, 8.823, 11.708], [3.087, 6.815, 12.4], [2.651, 4.9, 8.761], [8.089, 10.709, 5.667], [8.09, 4.721, 13.291], [2.208, 10.564, 1.405], [10.398, 2.689, 2.59], [3.048, 1.176, 4.832], [13.445, 5.462, 6.361]], "Ga": [[1.772, 2.553, 8.654], [4.99, 7.05, 1.535], [2.163, 8.679, 5.79], [9.773, 11.507, 3.963], [2.877, 12.073, 7.688], [10.257, 4.35, 0.748], [3.234, 8.99, 9.623], [4.682, 10.595, 1.696], [9.222, 0.874, 5.968]], "Se": [[1.08, 1.503, 10.701], [4.071, 11.204, 9.484], [8.552, 13.68, 8.108], [11.061, 13.605, 0.1], [4.643, 0.15, 11.61], [0.548, 12.184, 7.221], [1.326, 0.467, 0.151], [9.675, 3.264, 6.178], [11.247, 10.903, 8.05], [6.695, 2.984, 10.208], [3.791, 3.313, 12.759]], "Si": [[10.447, 9.383, 9.619], [0.657, 6.114, 8.42], [3.04, 4.657, 6.402], [8.7, 3.343, 4.124], [2.317, 12.925, 1.837], [2.765, 1.328, 12.22], [1.656, 3.051, 5.296], [5.642, 2.158, 12.064], [9.052, 11.528, 7.657], [8.592, 4.0, 11.095], [1.249, 11.72, 5.117], [9.418, 0.962, 12.565], [10.835, 7.078, 9.005]], "Te": [[7.471, 2.144, 0.261], [5.115, 7.239, 9.094], [5.372, 3.643, 6.453], [11.267, 6.96, 6.512], [3.184, 6.563, 4.762], [4.797, 13.185, 2.076], [0.721, 3.62, 2.991], [12.003, 3.348, 12.754], [8.341, 8.233, 0.981], [8.647, 5.776, 9.278], [11.285, 13.364, 4.957], [12.675, 5.91, 10.306], [3.708, 10.857, 5.425], [5.565, 4.635, 2.42], [5.93, 8.876, 3.187], [1.008, 8.647, 8.158], [7.195, 1.287, 4.279], [8.283, 12.63, 11.621], [2.371, 7.039, 1.211], [3.641, 0.917, 7.476], [11.356, 10.136, 2.304], [10.074, 7.564, 12.505], [13.375, 2.658, 6.938], [7.92, 9.87, 9.32], [8.18, 12.468, 2.06], [5.443, 10.121, 12.831], [0.158, 9.606, 4.343], [11.836, 6.263, 1.846]]}}, "structure_relaxed_by_dft": {"cubic_cell_side_angstrom": 13.685, "positions_angstrom": {"As": [[9.608, 11.303, 13.275], [11.821, 4.358, 3.94], [5.93, 7.905, 6.463], [9.589, 7.986, 2.873], [1.142, 13.567, 3.61], [7.632, 5.368, 3.725], [8.318, 8.688, 6.942], [11.339, 10.034, 11.933], [3.023, 10.828, 12.614], [5.291, 7.21, 12.593], [7.155, 5.732, 6.157], [10.319, 2.453, 10.873], [1.944, 8.938, 11.54], [2.844, 6.841, 12.327], [2.777, 4.901, 8.727], [7.984, 10.891, 5.877], [8.017, 4.597, 13.521], [2.224, 10.445, 1.257], [10.472, 2.621, 2.822], [2.966, 1.29, 4.615], [13.426, 5.533, 6.464]], "Ga": [[1.748, 2.65, 8.638], [4.884, 6.751, 1.361], [2.137, 8.661, 5.62], [9.741, 11.626, 4.3], [3.023, 12.097, 7.547], [10.206, 4.126, 0.888], [3.321, 9.039, 9.495], [4.687, 10.496, 1.636], [9.278, 0.933, 6.292]], "Se": [[1.038, 1.504, 10.61], [4.23, 11.256, 9.33], [8.457, 0.097, 8.389], [10.952, 13.392, 13.367], [4.613, 0.326, 11.348], [0.687, 12.184, 7.113], [1.372, 0.414, 0.06], [9.486, 3.338, 6.42], [11.226, 10.996, 8.2], [6.679, 3.195, 10.268], [3.782, 3.301, 12.905]], "Si": [[10.481, 9.48, 9.776], [0.773, 6.124, 8.487], [3.165, 4.685, 6.36], [8.702, 3.26, 4.256], [2.46, 12.811, 1.686], [2.716, 1.368, 12.152], [1.63, 3.166, 5.209], [5.608, 2.245, 12.038], [9.046, 11.674, 7.826], [8.602, 4.076, 11.256], [1.344, 11.643, 4.971], [9.292, 0.791, 12.258], [10.919, 7.126, 9.275]], "Te": [[7.481, 2.0, 0.166], [5.227, 7.314, 8.956], [5.547, 3.725, 6.571], [11.217, 6.833, 6.73], [3.413, 6.6, 4.76], [4.945, 13.095, 1.854], [0.562, 3.892, 3.032], [11.888, 3.069, 12.848], [8.28, 8.0, 0.568], [8.664, 5.975, 9.596], [11.328, 13.328, 5.437], [12.861, 5.959, 10.419], [3.779, 10.861, 5.285], [5.517, 4.446, 2.517], [6.043, 8.615, 2.892], [1.073, 8.638, 8.022], [7.223, 1.091, 4.432], [7.86, 12.51, 11.621], [2.262, 6.792, 1.192], [3.582, 1.032, 7.208], [10.92, 10.207, 2.419], [10.674, 7.625, 12.757], [13.355, 2.785, 6.856], [7.932, 9.833, 9.342], [8.358, 13.072, 2.59], [5.478, 9.851, 12.703], [0.208, 9.563, 4.151], [11.556, 6.307, 2.013]]}}, "run_times": ["a learned potential's quench at 0.5 K/ps in LAMMPS, 4 melts to a run, 4 runs (399 to 401 atoms): 6,532 to 7,281 s each on 4 vCPUs (AMD EPYC).", "a learned potential's quench of 6 small cells in LAMMPS (81 atoms): 276 s on 4 vCPUs (AMD EPYC).", "r²SCAN-D3 relaxation, 6 runs (80 to 82 atoms): 106 to 595 s each on 16 vCPUs (AMD EPYC, Intel Xeon).", "r²SCAN-D3 single point, 6 runs (80 to 82 atoms): 12 to 55 s each on 16 vCPUs (AMD EPYC, Intel Xeon).", "HSE06 single point, 6 runs (80 to 82 atoms): 37 to 63 s each on 16 vCPUs (AMD EPYC, Intel Xeon)."]}